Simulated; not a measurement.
{"series": "Substitutional Cr at the ⟨100⟩ edge dislocation in bcc elements", "what_changes": "the host", "about": "These values are gathered from the members' own records, and the series may have further members that aren't given here. A pair of members is compared in the methods that have both. The methods disagree on it if two put it in opposite orders, each by more than any stated margin, and it's otherwise too close to tell if one is within that margin. Signs are counted likewise. A percentage is null where the mean size is within the margin. Agreement between methods doesn't show that they're right.", "quantities": [{"quantity": "the binding energy at the best place found, in eV (positive for attraction)", "methods_and_checks": ["Plane-wave PAW DFT, on periodic arrays of dislocations 1 to 4 nm apart. PBEsol relaxed the structures, or RPBE those of Fe, Co and Ni, and the other methods are single points. This kind of calculation narrowly missed its check against measurements. r²SCAN gave 9 of 13 bindings within a factor of 1.5 (median error 18%), while H in Al, N in Fe, O in Ta and Ag in Al were 36 to 70% too weak. Differences between like cases had 13 of 16 signs right, but a median error of 53%, where 50% was allowed. That covers only the hosts Al, Fe, Ni, Cu, Ag, Ta and W."], "members": [{"member": "Mo", "PBEsol": 1.11, "r²SCAN": 1.09, "RPBE": 0.99}, {"member": "Ta", "PBEsol": 1.28, "r²SCAN": 1.24, "RPBE": 1.17}, {"member": "W", "PBEsol": 1.43, "r²SCAN": 1.4, "RPBE": 1.3}], "agreement": {"margin": 0.03, "all methods": {"on_each_member's_sign": {"agree": 3, "disagree": 0}, "on_each_pair's_order": {"agree": 3, "disagree": 0}}, "r²SCAN against PBEsol": {"on_each_member's_sign": {"agree": 3, "disagree": 0}, "on_each_pair's_order": {"agree": 3, "disagree": 0}, "mean_difference": -0.03, "mean_absolute_difference_as_percent_of_the_mean_size": 2.4, "mean_absolute_difference_in_changes_between_members_as_percent_of_their_mean_size": 6.3}, "RPBE against PBEsol": {"on_each_member's_sign": {"agree": 3, "disagree": 0}, "on_each_pair's_order": {"agree": 3, "disagree": 0}, "mean_difference": -0.12, "mean_absolute_difference_as_percent_of_the_mean_size": 9.4, "mean_absolute_difference_in_changes_between_members_as_percent_of_their_mean_size": 6.2}}}]}